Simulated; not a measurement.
{"formula": "Y2NiGe4", "space_group": "Amm2", "property": "plasma frequency and Fermi velocity", "method": {"name": "r²SCAN", "program": "The DFT code and BoltzTraP2 26.3.1", "known_error": "In our tests on 28 metals, its plasma frequencies missed the measured ones by 13% in the median and were mostly too high, most of all in the magnets Fe and FeSn, at 1.7 and 2.6 times the measured."}, "notes": ["BoltzTraP2 interpolated the bands from 258 irreducible k-points. The sums over the Fermi surface are at 300 K, without spin–orbit coupling. The plasma frequency is Drude's, unscreened. All electrons are taken to have one mean free path λ, which isn't calculated. Correlations that make electrons heavier are left out."], "values": {"plasma_frequency_eV": 4.28, "rms_fermi_velocity_1e5_m_per_s": 6.59, "resistivity_times_mean_free_path_1e-16_ohm_m2": 18.7, "lowest_plasma_frequency_eV": 2.93, "highest_plasma_frequency_eV": 4.93, "resistivity_times_mean_free_path_along_best_axis_1e-16_ohm_m2": 14.7, "resistivity_times_mean_free_path_along_worst_axis_1e-16_ohm_m2": 34.8}, "structure": {"cell": {"a": 4.022, "b": 4.078, "c": 16.454}, "sites": [["Y", "2a", 0, 0, 0], ["Y", "2b", 0.5, 0, 0.2135], ["Ni", "2a", 0, 0, 0.7939], ["Ge", "2a", 0, 0, 0.366], ["Ge", "2a", 0, 0, 0.6537], ["Ge", "2b", 0.5, 0, 0.56], ["Ge", "2b", 0.5, 0, 0.8649]], "relaxed_in": "r²SCAN", "starting_structure": "a guess, made by putting other elements into another crystal's structure, and relaxing or resizing it with learned potentials"}, "ground_state": {"method": "r²SCAN", "program": "dft", "energy_above_hull_meV_per_atom": 0, "magnetic_order": "none"}, "notes_on_the_results": {"notes": ["The plasma frequency is 4.93 eV along a, 4.69 along b and 2.93 along c, with a root mean square of 4.28. On their own k-mesh, these sums have 0.31 states per eV and atom at the Fermi level.", "The resistivity times λ is 14.7 × 10⁻¹⁶ Ω m² along a, 15.7 along b and 34.8 along c, with a harmonic mean of 18.7."]}, "run_times": {"this_property": ["r²SCAN single point with band energies (7 atoms, 320 k-points, bands at 102 k-points): 21 s on 4 vCPUs (AMD EPYC).", "r²SCAN single point with band energies, 2 runs (7 atoms, 320 k-points): 14 s (bands at 258 k-points) and 14 s (bands at 320 k-points) on 16 vCPUs (AMD EPYC).", "BoltzTraP2, band interpolation and Boltzmann transport, 2 runs (7 atoms, 3 bands): 4 s (102 irreducible k-points) and 4 s (258 irreducible k-points) on 4 vCPUs (Intel Xeon).", "Together these used 9.4 vCPU-minutes."]}}